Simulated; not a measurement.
{"formula": "YPd3Sn2", "space_group": "P6_3/mmc", "property": "Bader charges", "method": {"name": "r²SCAN, with Bader's analysis of the density", "program": "our DFT code", "known_error": "In our tests on over 100 crystals, our DFT code's and VASP's mean charges of an element differed by 0.01 e in the median, and by about 0.3 e at most, in perchlorates, where our DFT code's match a calculation with all the electrons."}, "notes": ["Sites are numbered by element in the order of the structure's list, and are given only where an element's atoms differ by 0.05 e or more.", "A Bader charge is not an oxidation state: in a salt it's usually smaller, and in an alloy it also counts how the atoms share the space.", "Our own script averages the atoms' charges, and gives any maximum of the density on a bond between two like atoms of a non-metal or metalloid to those atoms.", "Electrons between the atoms, as in an electride, count as an atom's unless the density has a maximum there.", "The values leave out spin–orbit coupling."], "structure": {"cell": {"a": 4.594, "c": 12.68}, "sites": [["Y", "2b", 0, 0, 0.25], ["Pd", "2a", 0, 0, 0], ["Pd", "4f", "1/3", "2/3", 0.1302], ["Sn", "4f", "1/3", "2/3", 0.5896]], "relaxed_in": "r²SCAN", "starting_structure": "a guess, made by putting other elements into another crystal's structure, and relaxing or resizing it with learned potentials"}, "values": {"mean_charges_e": {"Y": 1.78, "Pd": -0.81, "Sn": 0.32}, "charges_of_unlike_sites_e": {"Pd1": -0.54, "Pd2": -0.94}, "mean_basin_volumes_Å3": {"Y": 15.2, "Pd": 20.1, "Sn": 20.1}}, "ground_state": {"method": "r²SCAN", "program": "our DFT code", "energy_above_hull_meV_per_atom": 22, "magnetic_order": "none"}, "run_times": {"this_property": ["Our DFT code, r²SCAN single point with Bader charges (12 atoms, 484 k-points): 28 s on 4 vCPUs (AMD EPYC)."]}}